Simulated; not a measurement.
{"reaction": "Ni(dmap)2 + SiH2I2 → Ni(dmap)I + SiH2IOCH(CH2N(CH3)2)(CH3)", "what": "Exchange of ligands in the gas: dmap on Ni changes places with I on the Si of SiH2I2.", "abbreviations": {"dmap": "1-dimethylamino-2-propoxide, C5H12NO"}, "about": "One reaction of two uncharged molecules in the gas. The first is a precursor for atomic layer or chemical vapour deposition, a fragment of one or the product of its earlier exchanges, and the other a co-reactant, etchant, by-product or radical that it may meet. Such reactions run where doses overlap, and are only analogues of those on a surface. The reaction was listed by rule, so the same pair may react faster in another way, and its molecules may never have been made. Each is taken as a monomer, though some, such as BH3 and many of Al's, dimerise. Formulas show which atoms are joined, and no multiple bonds.", "method": {"program": "PySCF 2.15.1, in Gaussian basis sets with density fitting. Elements beyond Kr have scalar-relativistic core potentials, and lighter ones no relativity.", "search": "The learned potential OrbMol-v2 searched each molecule's shapes, conformers and spins. It sought the path from random guesses with the bonds half made, and by drawing the free molecules together, and followed each saddle down on both sides. Isomers of one complex are taken to interconvert freely.", "structures": "The lowest few forms of each molecule and the lowest path's saddles were relaxed in ωB97X-D3(BJ), in def2-TZVP with def2-SVP on C and H. So were that path's intermediates, and the reactants' complex and the deepest one where the potential binds them by over 34 kJ/mol, in one whole spin. That functional also gave the harmonic vibrations (by finite differences), the dipoles, the Mayer bond orders and the Hirshfeld charges, whose free atoms are spherical, spin-restricted Hartree–Fock ones. A structure that is marked as repeated is ωB97X-V's instead, as are its vibrations.", "energies": "Single points on those structures in def2-TZVPD, with no counterpoise correction. ωB97M-V is the main method, and each molecule has the spin that is lowest in it. Open shells are unrestricted, and so is a singlet saddle, pair's complex or molecule with a partly filled d shell, where ωB97X-D3(BJ) finds that lower. Those states were tested for stability only in that functional, from which the others start. The d⁰ molecules of Cr, Ru and Os were tested too, unless a doubt says otherwise, but are taken as open shells only where all four functionals prefer that by 8 kJ/mol or more, since exact exchange favours it. Other singlet molecules are restricted and untested. r²SCAN has no exact exchange, and usually puts barriers too low. Spin–orbit coupling is left out, but for the levels of free O, OH and halogen atoms, which are from separate first-order PBE0 runs in our DFT code.", "thermal_terms": "Ideal gases at 1 bar, of rigid rotors with unscaled harmonic vibrations, each in one conformer. The entropy of modes under about 100 cm⁻¹ is damped by Grimme's formula. All the methods share these terms."}, "known_errors": ["Against measurements on small molecules, ωB97M-V missed three of our five marks. Its reaction enthalpies are off by 7 kJ/mol on average (8%) in 27 cases with no transition metal, which passed, and by 20 (24%) in 14 with one, which missed. Its 16 rates of abstraction are off threefold on average, which passed. Its 12 other rates are off twentyfold, and their changes between like cases by 106%, which missed. The worst are its only two of transition metals: Ti(NMe2)4 with NH3 is ten million times too slow, for no known reason, and Fe(CO)4 with H2, which changes spin, 20,000 times too fast. Its 20 activation energies are off by 7 kJ/mol (42%), which missed. In that order CCSD(T), which lacks that Ti case, is off by 6%, 16%, elevenfold, eightfold and 21%. Four more cases have no calculated rate. Nearly all the rates are of silanes and germanes, and none is of Mo, W, Ru, Rh or Ir, nor of an exchange between centres, a silylation, an addition to an oxo or a transfer of O.", "In 47 random cases with a rate, most of them small, a separate search from other random starts gave one over ten times higher in 1 (2%), by 300,000 times, and over ten times lower in 2.", "DFT refines only the potential's lowest saddle for a stage, unless that fails. "], "molecules": {"Ni(dmap)2": {"spin": "singlet", "other_spins_over_it_kJ_mol": {"triplet": {"ωB97M-V": 12.9, "PW6B95-D3(BJ)": 12.9, "PBE0-D3(BJ)": 5.3, "r²SCAN-D4": 21.1}}, "reacting_bonds": ["Ni–O 1.84 Å, order 0.71; summed over that group's 2 donor atoms, 1.19"], "charges_e": ["Ni +0.17"], "dipole_D": 0.41, "symmetry_number": 2}, "SiH2I2": {"spin": "singlet", "reacting_bonds": ["Si–I 2.41 Å, order 1.18"], "charges_e": ["Si +0.24"], "dipole_D": 0.84, "symmetry_number": 2}, "Ni(dmap)I": {"spin": "triplet", "other_spins_over_it_kJ_mol": {"singlet, as one determinant that mixes spins (⟨S²⟩ is 0.78 in ωB97M-V), so the pure spin's gap can be twice this": {"ωB97M-V": 42.6, "PW6B95-D3(BJ)": 35.7, "PBE0-D3(BJ)": 39.1, "r²SCAN-D4": 38.5}}, "reacting_bonds": ["Ni–I 2.45 Å, order 1.02"], "charges_e": ["Ni +0.29"], "dipole_D": 6.18, "symmetry_number": 1}, "SiH2IOCH(CH2N(CH3)2)(CH3)": {"spin": "singlet", "reacting_bonds": ["Si–O 1.66 Å, order 1.11; summed over that group's 2 donor atoms, 1.47"], "charges_e": ["Si +0.29"], "dipole_D": 8.46, "symmetry_number": 1}}, "reaction_enthalpy_at_298_K_kJ_mol": {"ωB97M-V": -60.3, "PW6B95-D3(BJ)": -61.2, "PBE0-D3(BJ)": -67.4, "r²SCAN-D4": -46.0, "range": "21.4 kJ/mol, 36% of their mean size", "signs": "agree"}, "of_which_zero_point_kJ_mol": 2.1, "reaction_entropy_at_298_K_J_mol_K": 47.3, "ωB97M-V_reaction_free_energy_at_1_bar_kJ_mol": {"100 °C": -77.7, "200 °C": -82.1, "300 °C": -86.4, "400 °C": -90.6}, "doubts": ["Some of these results are doubtful; see the notes after them."], "notes_on_the_results": {"doubts": ["A complex mixes spins (⟨S²⟩ is 0.54 in ωB97M-V, for 0), so one determinant describes it poorly, and nothing was projected out.", "The rate is the singlet path's, which the products in their lowest spins can reach only by a change of spin. That crossing wasn't calculated, and can make it far slower, unless they can first form in that spin at little cost.", "Its highest saddle lies below the free reactants in electronic energy, where transition-state theory overstates the rate. No barrier was sought on the way into the complex before it.", "The triplet path has no rate, and may lie lower, so the real rate may be far higher than the one given."]}, "run_times": ["search over shapes, conformers and spins, with the learned potential OrbMol-v2 (39 atoms): 266 s on 16 vCPUs (AMD EPYC).", "ωB97X-D3(BJ) relaxations and vibrations, and single points in four functionals, in PySCF (39 atoms): 8,293 s on 32 vCPUs (AMD EPYC).", "search over shapes, conformers and spins, with the learned potential OrbMol-v2, 3 runs (5 to 23 atoms): 13 to 169 s each on 4 vCPUs (AMD EPYC).", "ωB97X-D3(BJ) relaxations and vibrations, and single points in four functionals, in PySCF (5 atoms): 118 s on 4 vCPUs (AMD EPYC).", "ωB97X-D3(BJ) relaxations and vibrations, and single points in four functionals, in PySCF, 2 runs (21 to 23 atoms): 1,759 to 7,958 s each on 8 vCPUs (AMD EPYC).", "search for a reaction's path, with the learned potential OrbMol-v2, 2 runs (44 atoms): 5,169 to 5,381 s each on 16 vCPUs (AMD EPYC).", "ωB97X-D3(BJ) saddle search and vibrations, and single points in four functionals, in PySCF (44 atoms): 55,273 s on 32 vCPUs (AMD EPYC).", "ωB97X-D3(BJ) relaxation of a complex, its vibrations, and single points in four functionals, in PySCF (44 atoms): 41,426 s on 32 vCPUs (AMD EPYC).", "a repeat in ωB97X-V in PySCF, with no result as it passed its time limit: 60,004 s on 32 vCPUs (AMD EPYC).", "ωB97X-V relaxation of a complex, its vibrations, and single points in four functionals, in PySCF (44 atoms): 32,899 s on 60 vCPUs (Intel Xeon).", "a complex's relaxation in PySCF, with no result as it passed its time limit: 60,004 s on 32 vCPUs (AMD EPYC).", "ωB97X-D3(BJ) relaxation of a complex, its vibrations, and single points in four functionals, in PySCF (44 atoms): 48,486 s on 60 vCPUs (Intel Xeon).", "search for a reaction's path, with the learned potential OrbMol-v2, 2 runs (44 atoms): 2,243 to 3,352 s each on 32 vCPUs (AMD EPYC, Intel Xeon).", "ωB97X-D3(BJ) single points along a path, in PySCF (44 atoms): 18,058 s on 32 vCPUs (Intel Xeon).", "a saddle search in PySCF, with no result as it passed its time limit: 60,004 s on 32 vCPUs (AMD EPYC)."]}